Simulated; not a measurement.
{"series": "Paramagnetic pairs with Y on a site of Hf in Hf₀.₅Zr₀.₅O₂ in hafnia's polar orthorhombic form, with Hf and Zr in alternate (001) planes, at the charge +1", "what_changes": "its partner (a small v is a vacancy)", "about": "These values are gathered from the members' own records, and the series may have further members that aren't given here. A pair of members is compared in the methods that have both. The methods disagree on it if two put it in opposite orders, each by more than any stated margin, and it's otherwise too close to tell if one is within that margin. Signs are counted likewise. A percentage is null where the mean size is within the margin. Agreement between methods doesn't show that they're right.", "quantities": [{"quantity": "the principal hyperfine coupling of ¹⁷⁷Hf, for the shell and along the axis where it's largest in HSE06, in MHz", "methods_and_checks": ["These are calculated by DFT in VASP, in HSE06, a dielectric-dependent PBE0, r²SCAN and PBEsol, all at HSE06's static structure, with no spin–orbit coupling. Even in the hybrids, a small isotropic part can be off by tens of per cent or more for that reason, as each record's tests on radicals show. Each cell has one k-point. For the same spin density a coupling goes as 1/S. Against measured couplings, HSE06's median error in size was 7% for nuclei other than transition-metal guests' own, which passed our check, and 39% for those, which missed it: d³ and d⁵ ions were too small, and the d⁷ and d⁸ ions of Co, Ni and Cu too large."], "members": [{"member": "F_O, S = 1/2", "note": "on site 2 of O's 4 kinds (2 Hf and 1 Zr at a mean 2.11 Å in the crystal); a small coupling of Zr is rough; perhaps not the lowest state", "HSE06": -6.24, "DD-PBE0": -6.08, "r²SCAN": -6.67, "PBEsol": -6.2}, {"member": "H_i, S = 1/2", "note": "a small coupling of Zr is rough", "HSE06": -5.75, "DD-PBE0": -5.55, "r²SCAN": -5.87, "PBEsol": -4.82}, {"member": "Ta_Hf, S = 1/2", "note": "a small coupling of Zr is rough; perhaps not the lowest state", "HSE06": -23.9, "DD-PBE0": -22.7, "r²SCAN": -21.8, "PBEsol": -17.1}], "agreement": {"margin": 1.0, "all methods": {"on_each_member's_sign": {"agree": 3, "disagree": 0}, "on_each_pair's_order": {"agree": 2, "disagree": 0, "too_close_to_tell": 1}}, "DD-PBE0 against HSE06": {"on_each_member's_sign": {"agree": 3, "disagree": 0}, "on_each_pair's_order": {"agree": 2, "disagree": 0, "too_close_to_tell": 1}, "mean_difference": 0.52, "mean_absolute_difference_as_percent_of_the_mean_size": 4.3, "mean_absolute_difference_in_changes_between_members_as_percent_of_their_mean_size": 5.7}, "r²SCAN against HSE06": {"on_each_member's_sign": {"agree": 3, "disagree": 0}, "on_each_pair's_order": {"agree": 2, "disagree": 0, "too_close_to_tell": 1}, "mean_difference": 0.517, "mean_absolute_difference_as_percent_of_the_mean_size": 7.4, "mean_absolute_difference_in_changes_between_members_as_percent_of_their_mean_size": 13.9}, "PBEsol against HSE06": {"on_each_member's_sign": {"agree": 3, "disagree": 0}, "on_each_pair's_order": {"agree": 2, "disagree": 0, "too_close_to_tell": 1}, "mean_difference": 2.59, "mean_absolute_difference_as_percent_of_the_mean_size": 21.6, "mean_absolute_difference_in_changes_between_members_as_percent_of_their_mean_size": 37.2}}}, {"quantity": "the principal hyperfine coupling of ¹⁷O, for the shell and along the axis where it's largest in HSE06, in MHz", "methods_and_checks": ["These are calculated by DFT in VASP, in HSE06, a dielectric-dependent PBE0, r²SCAN and PBEsol, all at HSE06's static structure, with no spin–orbit coupling. Even in the hybrids, a small isotropic part can be off by tens of per cent or more for that reason, as each record's tests on radicals show. Each cell has one k-point. For the same spin density a coupling goes as 1/S. Against measured couplings, HSE06's median error in size was 7% for nuclei other than transition-metal guests' own, which passed our check, and 39% for those, which missed it: d³ and d⁵ ions were too small, and the d⁷ and d⁸ ions of Co, Ni and Cu too large."], "members": [{"member": "F_O, S = 1/2", "note": "on site 2 of O's 4 kinds (2 Hf and 1 Zr at a mean 2.11 Å in the crystal); a small coupling of Zr is rough; perhaps not the lowest state", "HSE06": -248.0, "DD-PBE0": -236.0, "r²SCAN": -250.0, "PBEsol": -165.0}, {"member": "H_i, S = 1/2", "note": "a small coupling of Zr is rough", "HSE06": -242.0, "DD-PBE0": -230.0, "r²SCAN": -244.0, "PBEsol": -163.0}, {"member": "Ta_Hf, S = 1/2", "note": "a small coupling of Zr is rough; perhaps not the lowest state", "HSE06": -234.0, "DD-PBE0": -223.0, "r²SCAN": -237.0, "PBEsol": -162.0}], "agreement": {"margin": 1.0, "all methods": {"on_each_member's_sign": {"agree": 3, "disagree": 0}, "on_each_pair's_order": {"agree": 2, "disagree": 0, "too_close_to_tell": 1}}, "DD-PBE0 against HSE06": {"on_each_member's_sign": {"agree": 3, "disagree": 0}, "on_each_pair's_order": {"agree": 3, "disagree": 0}, "mean_difference": 11.7, "mean_absolute_difference_as_percent_of_the_mean_size": 4.8, "mean_absolute_difference_in_changes_between_members_as_percent_of_their_mean_size": 7.1}, "r²SCAN against HSE06": {"on_each_member's_sign": {"agree": 3, "disagree": 0}, "on_each_pair's_order": {"agree": 3, "disagree": 0}, "mean_difference": -2.33, "mean_absolute_difference_as_percent_of_the_mean_size": 1.0, "mean_absolute_difference_in_changes_between_members_as_percent_of_their_mean_size": 7.1}, "PBEsol against HSE06": {"on_each_member's_sign": {"agree": 3, "disagree": 0}, "on_each_pair's_order": {"agree": 2, "disagree": 0, "too_close_to_tell": 1}, "mean_difference": 78.0, "mean_absolute_difference_as_percent_of_the_mean_size": 32.3, "mean_absolute_difference_in_changes_between_members_as_percent_of_their_mean_size": 78.6}}}, {"quantity": "the principal hyperfine coupling of ⁹¹Zr, for the shell and along the axis where it's largest in HSE06, in MHz", "methods_and_checks": ["These are calculated by DFT in VASP, in HSE06, a dielectric-dependent PBE0, r²SCAN and PBEsol, all at HSE06's static structure, with no spin–orbit coupling. Even in the hybrids, a small isotropic part can be off by tens of per cent or more for that reason, as each record's tests on radicals show. Each cell has one k-point. For the same spin density a coupling goes as 1/S. Against measured couplings, HSE06's median error in size was 7% for nuclei other than transition-metal guests' own, which passed our check, and 39% for those, which missed it: d³ and d⁵ ions were too small, and the d⁷ and d⁸ ions of Co, Ni and Cu too large."], "members": [{"member": "F_O, S = 1/2", "note": "on site 2 of O's 4 kinds (2 Hf and 1 Zr at a mean 2.11 Å in the crystal); a small coupling of Zr is rough; perhaps not the lowest state", "HSE06": 12.9, "DD-PBE0": 12.3, "r²SCAN": 11.7, "PBEsol": 9.01}, {"member": "H_i, S = 1/2", "note": "a small coupling of Zr is rough", "HSE06": 13.5, "DD-PBE0": 12.1, "r²SCAN": 11.8, "PBEsol": 9.56}, {"member": "Ta_Hf, S = 1/2", "note": "a small coupling of Zr is rough; perhaps not the lowest state", "HSE06": 5.36, "DD-PBE0": 4.96, "r²SCAN": 4.89, "PBEsol": 4.56}], "agreement": {"margin": 1.0, "all methods": {"on_each_member's_sign": {"agree": 3, "disagree": 0}, "on_each_pair's_order": {"agree": 2, "disagree": 0, "too_close_to_tell": 1}}, "DD-PBE0 against HSE06": {"on_each_member's_sign": {"agree": 3, "disagree": 0}, "on_each_pair's_order": {"agree": 2, "disagree": 0, "too_close_to_tell": 1}, "mean_difference": -0.8, "mean_absolute_difference_as_percent_of_the_mean_size": 7.6, "mean_absolute_difference_in_changes_between_members_as_percent_of_their_mean_size": 12.3}, "r²SCAN against HSE06": {"on_each_member's_sign": {"agree": 3, "disagree": 0}, "on_each_pair's_order": {"agree": 2, "disagree": 0, "too_close_to_tell": 1}, "mean_difference": -1.12, "mean_absolute_difference_as_percent_of_the_mean_size": 10.6, "mean_absolute_difference_in_changes_between_members_as_percent_of_their_mean_size": 15.1}, "PBEsol against HSE06": {"on_each_member's_sign": {"agree": 3, "disagree": 0}, "on_each_pair's_order": {"agree": 2, "disagree": 0, "too_close_to_tell": 1}, "mean_difference": -2.88, "mean_absolute_difference_as_percent_of_the_mean_size": 27.2, "mean_absolute_difference_in_changes_between_members_as_percent_of_their_mean_size": 38.6}}}]}